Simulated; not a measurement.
{"title": "Ordered monolayers of R–PO(OH)₂ (R = 1H,1H,2H,2H-perfluorohexyl) on bare monoclinic ZrO₂(-111)", "method": "Plane-wave PAW DFT in VASP 6.6.1, at 0 K with no vibrations. rev-vdW-DF2 relaxed the structures, and r²SCAN+rVV10, optB88-vdW and BEEF-vdW are single points on those. The three vdW-DFs use VASP's recommended PAW datasets at 500 eV, and r²SCAN+rVV10 harder ones at 600 eV. The single points have real-space projectors, a dipole correction and on a metal a finer mesh of k-points than the relaxations. Smearing is Gaussian, of 0.15 eV on a metal and otherwise 0.03, and energies are extrapolated to none. At each density, rigid molecules with extended chains were packed from random starts, the learned potential PET-MAD-S with D3 relaxed and varied the best of those, and DFT relaxed the lowest few. The free molecule is the lowest of up to four conformers, with its chain extended. A second search on the potential began from the lowest arrangements of the heads and their protons that it had found with ethyl tails.", "known_errors": "This kind of calculation missed our marks against measured monolayers, each of which was compared at its measured density, or else at the one with the lowest energy per molecule. For 33 layers the change of work function was off by 0.5 to 0.6 eV (69 to 87%, by the functional), mostly too negative, which is about as poor as guessing one value. Only 8 of those were measured from a clean face, and there rev-vdW-DF2 was off by 0.4 eV (56%). The tilts of 22 were off by 23° (109%), mostly too large. The thicknesses of 13 were off by 18%, and the densities of 18 by 19%, both mostly too small. The energies are unchecked. A second, harder search of 55 random layers found a packing over 0.1 eV lower for 3 of them, by up to 0.3 eV (16%). It moved their changes of work function, which depend strongly on the packing, by about 0.14 eV (12%) on average, and by up to 1.6 eV. Finer k-points moved 16 layers' energies by at most 0.02 eV (0.3% on average). The layer is a perfect crystal with at most three molecules in its cell, on a flat face. So small a cell can space the heads unevenly, which overstates a layer's crowding. A real layer has disordered chains, domains and pinholes, and may rebuild the face, as thiolates do on Cu, Ag and Au by binding adatoms. The search started from the stated form of the head, with acidic protons free to move, so another form may be lower. No barrier to forming the layer, or to its falling apart, was calculated. The energies leave out the entropy that a gas loses on binding, and any solvent, so they don't by themselves say which density forms. ", "face": {"name": "bare monoclinic ZrO₂(-111)", "made": "The slab was cut from the bulk crystal, with 3 trilayers, of which the lowest is held. Its back is bare and relaxed. It keeps the lattice constants of r²SCAN+rVV10, and was relaxed again in each layer's own cell."}, "molecule": {"formula": "C₆H₆F₉O₃P", "smiles": "OP(=O)(O)CCC(F)(F)C(F)(F)C(F)(F)C(F)(F)F", "R": "1H,1H,2H,2H-perfluorohexyl"}, "equation": "R–PO(OH)₂ → RPO₃H* + H*", "notation": "* marks what is on the face, and a negative energy is downhill from the clean face and the gas. The H* is on one of the face's anions. A tilt is from the face's normal, and the thickness runs from the clean face's highest atom to each molecule's highest, both other than H, and is averaged over the cell's molecules. The change of work function is that of the vacuum level over the face, against that under the slab. It leaves out band bending.", "layers": [{"molecules_per_nm²": 3.38, "area_per_molecule_Å²": 29.6, "molecules_in_the_cell": 3, "k_points": "2×2", "energy_of_the_equation_per_molecule_eV": {"rev-vdW-DF2": -3.39, "r²SCAN+rVV10": -3.8, "optB88-vdW": -3.82, "BEEF-vdW": -2.95}, "energy_per_area_in_rev-vdW-DF2_eV_per_nm²": -11.5, "change_of_work_function_eV": {"rev-vdW-DF2": 0.48, "r²SCAN+rVV10": 0.54, "optB88-vdW": 0.49, "BEEF-vdW": 0.58}, "tilt_of_each_tail_degrees": [45, 37, 37], "thickness_Å": 9.3, "gauche_bonds_within_the_cell's_tails": 0, "each_molecule's_bonds_to_the_face_Å": ["O–Zr 2.13, O–Zr 2.23", "O–Zr 2.22, O–Zr 2.25", "O–Zr 2.17, O–Zr 2.40"], "packings_relaxed_with_the_potential": 478, "DFT's_other_packings_above_it_eV_per_molecule": [0.08]}, {"molecules_per_nm²": 2.25, "area_per_molecule_Å²": 44.3, "molecules_in_the_cell": 1, "k_points": "3×3", "energy_of_the_equation_per_molecule_eV": {"rev-vdW-DF2": -3.82, "r²SCAN+rVV10": -4.31, "optB88-vdW": -4.16, "BEEF-vdW": -3.27}, "energy_per_area_in_rev-vdW-DF2_eV_per_nm²": -8.6, "change_of_work_function_eV": {"rev-vdW-DF2": 0.18, "r²SCAN+rVV10": 0.25, "optB88-vdW": 0.19, "BEEF-vdW": 0.29}, "tilt_of_each_tail_degrees": [62], "thickness_Å": 6.9, "gauche_bonds_within_the_cell's_tails": 0, "each_molecule's_bonds_to_the_face_Å": ["O–Zr 2.13, O–Zr 2.14, O–Zr 2.30"], "packings_relaxed_with_the_potential": 236, "DFT's_other_packings_above_it_eV_per_molecule": [0.14, 0.17], "notes_on_the_results": {"doubts": ["Protons moved as it relaxed. In each cell the molecules have given 2 to the face, where by the equation they give 1. The values are of the relaxed structure."]}}], "between_the_densities": {"molecules_per_nm²_with_the_lowest_energy_per_molecule": {"rev-vdW-DF2": 2.25, "r²SCAN+rVV10": 2.25, "optB88-vdW": 2.25, "BEEF-vdW": 2.25}, "one_density_is_within_0.05_eV_of_the_lowest_in_every_method": true, "energy_of_each_added_molecule_eV": {"from 2.25 to 3.38 per nm²": {"rev-vdW-DF2": -2.5, "r²SCAN+rVV10": -2.8, "optB88-vdW": -3.1, "BEEF-vdW": -2.3}}, "note": "An added molecule's energy is a small difference between two layers, which magnifies their errors several times."}, "structure_of_one_layer": {"molecules_per_nm²": 3.38, "cell_Å": [[-11.97, 0.0, 0.0], [-0.67, -7.41, 0.0], [0.0, 0.0, 36.0]], "atoms_Å": ["O -10.29 -0.47 1.00 held", "O -1.96 -6.97 1.45 held", "O -1.88 -3.17 1.54 held", "Zr -8.76 -1.36 1.90 held", "O -4.41 -6.75 1.93 held", "Zr -2.49 -1.11 2.15 held", "Zr -6.33 -7.28 2.43 held", "O -4.52 -1.68 2.14 held", "Zr -5.73 -3.35 2.43 held", "O -0.44 -1.56 2.95 held", "O -6.88 -1.45 3.15 held", "O -9.70 -0.61 3.50 held", "O -2.55 -0.73 4.14", "O -5.95 -7.20 4.53", "O -6.07 -3.39 4.75", "Zr -0.78 -1.63 5.08", "O -2.07 -3.24 5.22", "Zr -6.59 -1.39 5.33", "Zr -9.68 -0.18 5.52", "O -8.55 -2.00 5.56", "Zr -4.17 -7.26 5.78", "O -4.53 -1.82 6.09", "O -5.33 -5.42 6.30", "O -1.79 -0.77 6.68", "O -6.60 -1.00 7.42", "O -9.35 -0.21 7.72", "O -4.57 -7.36 7.91", "Zr -4.83 -1.93 8.25", "O -6.10 -3.53 8.54", "Zr -4.92 -5.35 8.49", "Zr -1.82 -0.40 8.72", "O -0.63 -2.27 8.80", "Zr -7.54 -0.04 9.01", "O -8.58 -2.03 9.50", "O -3.07 -1.95 9.35", "O -5.85 -1.08 9.94", "O -4.64 -4.18 1.00 held", "O -7.61 -3.26 1.45 held", "O -8.20 -6.88 1.54 held", "Zr -3.11 -5.06 1.90 held", "O -10.06 -3.05 1.93 held", "Zr -8.81 -4.81 2.15 held", "Zr -11.98 -3.58 2.43 held", "O -10.84 -5.38 2.14 held", "Zr -12.05 -7.06 2.43 held", "O -6.76 -5.27 2.95 held", "O -1.23 -5.15 3.15 held", "O -4.05 -4.31 3.50 held", "O -8.88 -4.46 4.15", "O -11.59 -3.51 4.52", "O -12.39 -7.10 4.76", "Zr -7.11 -5.33 5.08", "O -8.39 -6.96 5.27", "Zr -0.94 -5.10 5.31", "Zr -4.04 -3.83 5.49", "O -2.89 -5.67 5.60", "Zr -9.82 -3.56 5.80", "O -10.81 -5.56 6.09", "O -11.01 -1.75 6.32", "O -8.09 -4.47 6.67", "O -0.87 -4.61 7.35", "O -3.70 -3.76 7.68", "O -10.11 -3.59 7.96", "Zr -11.17 -5.68 8.17", "O -12.42 -7.25 8.48", "Zr -10.67 -1.67 8.57", "Zr -8.07 -4.15 8.74", "O -6.90 -5.93 8.76", "Zr -1.97 -3.82 8.94", "O -2.88 -5.80 9.04", "O -9.40 -5.71 9.17", "O -12.18 -4.90 9.96", "O -2.57 -3.96 11.08", "P -3.81 -4.69 11.64", "O -4.87 -5.03 10.60", "O -3.35 -5.98 12.42", "C -4.66 -3.63 12.81", "C -3.87 -3.00 13.95", "C -4.51 -1.67 14.31", "F -4.24 -0.73 13.31", "F -5.88 -1.78 14.37", "C -4.01 -1.08 15.66", "F -4.30 -1.99 16.65", "F -2.64 -0.96 15.57", "C -4.60 0.30 16.08", "F -4.08 1.26 15.25", "F -5.95 0.30 15.93", "C -4.30 0.71 17.57", "F -4.53 2.04 17.71", "F -5.10 0.04 18.41", "F -3.01 0.45 17.89", "H -10.81 -5.00 11.12", "H -5.08 -2.85 12.14", "H -5.52 -4.19 13.19", "H -3.87 -3.65 14.84", "H -2.82 -2.79 13.69", "O -10.26 -5.28 11.90", "P -8.68 -5.50 11.72", "O -8.34 -6.91 11.19", "O -8.06 -4.32 10.95", "C -8.16 -5.42 13.44", "C -8.56 -4.08 14.08", "C -8.16 -3.98 15.54", "F -8.63 -5.06 16.25", "F -6.78 -4.00 15.67", "C -8.70 -2.68 16.22", "F -8.32 -1.60 15.46", "F -10.07 -2.75 16.19", "C -8.25 -2.42 17.69", "F -8.51 -3.53 18.45", "F -6.90 -2.19 17.69", "C -8.93 -1.21 18.40", "F -8.34 -1.03 19.60", "F -8.77 -0.08 17.67", "F -10.24 -1.43 18.58", "H -12.65 -5.64 10.40", "H -8.63 -6.26 13.98", "H -7.07 -5.58 13.47", "H -8.09 -3.23 13.54", "H -9.65 -3.95 14.02", "O -12.72 -2.42 12.27", "P -12.01 -1.14 11.66", "O -10.85 -1.51 10.72", "O -13.04 -0.20 10.99", "C -11.24 -0.43 13.14", "C -12.08 0.61 13.88", "C -11.50 0.89 15.25", "F -11.66 -0.21 16.07", "F -10.15 1.14 15.17", "C -12.16 2.12 15.94", "F -11.79 3.24 15.22", "F -13.52 1.99 15.84", "C -11.82 2.36 17.45", "F -12.28 1.30 18.18", "F -10.47 2.44 17.60", "C -12.46 3.65 18.08", "F -12.03 3.75 19.36", "F -12.09 4.76 17.41", "F -13.81 3.56 18.08", "H -5.50 -0.68 10.75", "H -11.01 -1.30 13.79", "H -10.29 0.01 12.81", "H -12.10 1.56 13.32", "H -13.12 0.28 14.03", "H -8.63 -2.17 10.47", "H -2.79 -6.63 11.88", "H -13.41 -2.94 11.76"]}, "run_times": ["rev-vdW-DF2 relaxation of a molecule in VASP, with the learned potential PET-MAD-S choosing the steps, 4 runs (25 atoms): 534 to 1,368 s each on 32 vCPUs (AMD EPYC, Intel Xeon).", "single points of a molecule in VASP, in rev-vdW-DF2, optB88-vdW, BEEF-vdW (25 atoms): 725 s on 32 vCPUs (AMD EPYC).", "single points of a molecule in VASP, in r²SCAN+rVV10 (25 atoms): 370 s on 32 vCPUs (AMD EPYC).", "search over packings with the learned potential PET-MAD-S and D3, 10 runs (111 to 147 atoms): 1,040 to 1,950 s each on 32 vCPUs (AMD EPYC, Intel Xeon).", "rev-vdW-DF2 relaxation in VASP, with the learned potential PET-MAD-S choosing the steps, 7 runs (61 to 147 atoms): 543 to 1,698 s each on 32 vCPUs (AMD EPYC, Intel Xeon).", "single points in VASP, in rev-vdW-DF2, optB88-vdW, BEEF-vdW, 3 runs (61 to 147 atoms): 409 to 1,907 s each on 32 vCPUs (AMD EPYC, Intel Xeon).", "single points in VASP, in r²SCAN+rVV10, 4 runs (36 to 147 atoms): 521 to 1,988 s each on 32 vCPUs (AMD EPYC, Intel Xeon).", "single points in VASP, in rev-vdW-DF2, with spin, 2 runs (61 to 147 atoms): 409 to 2,406 s each on 32 vCPUs (AMD EPYC, Intel Xeon).", "search over packings with the learned potential PET-MAD-S and D3, 10 runs (49 to 61 atoms): 247 to 556 s each on 16 vCPUs (AMD EPYC).", "rev-vdW-DF2 relaxation in VASP, with the learned potential PET-MAD-S choosing the steps, 2 runs (36 atoms): 635 to 993 s each on 16 vCPUs (AMD EPYC).", "single points in VASP, in rev-vdW-DF2, optB88-vdW, BEEF-vdW (36 atoms): 695 s on 16 vCPUs (Intel Xeon)."]}